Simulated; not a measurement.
{"property": "how strain changes a point defect's energies", "host": "bixbyite In2O3", "formula": "In2O3", "defect": "Zr on a site of In paired with a vacancy of In", "symbol": "Zr_In–v_In", "method": "Plane-wave PAW DFT, in a supercell of 160 sites with one k-point away from Γ, Gaussian smearing of 0.01 eV and no symmetry, at 0 K and without vibrations, dispersion or spin–orbit coupling. Each charge starts from its own lowest site, structure and spin, which a search of many sites, rebonded shapes and random moves had found in r²SCAN and HSE06, without strain and with an older build. HSE06 relaxed the atoms to 0.005 eV/Å without strain, and to 0.01 at each strain of the series. DD-r²SCAN and r²SCAN each moved the atoms again, without strain. Each method has its own lattice and elastic constants, and its cutoff's middle is 510 eV in HSE06, 570 eV in DD-r²SCAN and 570 eV in r²SCAN. DD-r²SCAN is a dielectric-dependent global hybrid on r²SCAN, whose 23.2% of exact exchange is the inverse of r²SCAN's optical permittivity. Each relaxed cell was searched for lower electronic states. A strained one starts from the unstrained structure and magnetic order, so another form may come lower under strain. Dipoles come from the stress less the perfect supercell's, averaged over the defect's own symmetry. Charged formation energies have Kumagai and Oba's correction, with r²SCAN's static permittivity and its slope in the strain. Their dipoles take the band edge's own slope, in place of the program's estimated offset.", "known_error": "Against measurements, and as a share of their mean size, HSE06 missed the volumes of 12 dopants in Si, Ge, GaAs and diamond by 20% on average, the pressure shifts of 16 levels in Si, Ge, GaAs and InP by 19%, and the traceless dipoles of 6 defects in Si and diamond by 26%, with every clear sign right. Most of those levels' shifts are largely the band's own. No other host was checked, and so no oxide or nitride.", "definitions": "Strain and stress are positive in tension. The conventional cell's a lies along x and its b in the plane of x and y, and tensors are listed as xx, yy, zz, yz, xz and xy. The elastic dipole is minus the formation energy's slope in the strain, with the atoms' chemical potentials fixed. The relaxation volume is that energy's slope in the pressure, where 1 Å³ is 6.24 meV/GPa. It's the crystal's change of volume at a fixed number of sites. An atom's listed neighbours are only its nearest, and may leave out bonds that are over about a tenth longer. So these volumes and the series leave out the new site that a vacancy's atom may take elsewhere, which its formation volume and enthalpy would include. A charged defect's values depend on where its electrons go, and have the Fermi level tied to the valence band's top unless they name the conduction band. Where a strain splits either edge, dipoles and slopes take its mean, while the series takes the highest valence state and the lowest conduction one. Under biaxial strain the crystal is a film on the named plane with a free face, and under uniaxial stress a bar along the named direction with free sides, both by linear elasticity. Slopes are for the printed orientation under each equivalent plane or direction. The series takes at each sign the one that lowers the energy most, as if the defect could turn. The values hold only for the printed form and its copies under the host's symmetry. Any form on an unlike site or along an unlike bond wasn't strained, though it can lie close in energy and have slopes of the other sign.", "notes": ["By the search it can also take the charge +1 and +2, at which it wasn't strained."], "host_crystal": {"space_group": "Ia-3", "a_b_c_Å": {"HSE06": [10.139, 10.139, 10.139], "DD-r²SCAN": [10.079, 10.079, 10.079], "r²SCAN": [10.157, 10.157, 10.157]}, "volume_per_atom_Å3": {"HSE06": 13.03, "DD-r²SCAN": 12.8, "r²SCAN": 13.1}, "bulk_modulus_GPa": {"HSE06": 171, "DD-r²SCAN": 186, "r²SCAN": 169}, "elastic_constants_in_HSE06_GPa": {"C11": 260, "C12": 127, "C44": 67}, "band_gap_eV": {"HSE06": 2.64, "DD-r²SCAN": 3.67, "r²SCAN": 1.67}, "gap_under_pressure_meV_per_GPa": {"HSE06": 37.1, "DD-r²SCAN": 35.6, "r²SCAN": 33.7}, "dipole_to_add_per_unit_charge_for_the_conduction_band_in_HSE06_eV": [6.3, 6.3, 6.3, 0.0, 0.0, 0.0]}, "states": [{"charge": -2, "net_spin_μB": 0, "structure_in_HSE06": {"point_group_within_0.1_Å": "1", "in_words": "One Zr has 6 O at 1.97 to 2.25 Å, and lies on a site of In, which in the perfect crystal has 6 neighbours at a mean 2.19 Å. A site of In, which in the perfect crystal has 6 neighbours at a mean 2.18 Å, is empty, with 6 O at 2.44 to 2.54 Å from its middle. The host's other largest moves are O by 0.38 Å and O by 0.35 Å.", "nearest_atoms_Å": ["Zr 0.02 -1.08 -1.24", "O -1.41 -0.58 0.02", "O 1.58 -0.17 -0.28", "O 0.85 -2.70 -0.23", "O -0.92 -2.62 -2.41", "O 1.26 -0.36 -2.90", "O -1.40 0.11 -2.52", "O -1.16 2.53 -0.36", "O 1.15 -0.38 2.83", "O -1.62 2.24 2.71", "O 1.46 2.68 2.40"]}, "Bader_charges_and_volumes_in_HSE06": "Zr +2.69 e and 10.5 Å³; the perfect host's In +1.97 e and 12.1 Å³; the perfect host's O -1.32 e and 13.6 Å³", "elastic_dipole_eV": {"HSE06": [5.1, 6.5, 6.6, -1.7, -1.3, 1.8], "DD-r²SCAN": [5.8, 7.1, 7.1, -2.2, -1.7, 2.2], "r²SCAN": [4.0, 5.4, 5.5, -2.0, -1.4, 2.0]}, "relaxation_volume_Å3": {"HSE06": 5.7, "DD-r²SCAN": 5.7, "r²SCAN": 4.7}, "relaxation_volume_with_the_Fermi_level_at_the_conduction_band_Å3": {"HSE06": -6.2, "DD-r²SCAN": -5.7, "r²SCAN": -6.1}, "slopes_of_the_formation_energy": {"meV_per_%_of_biaxial_strain": {"(0 0 1)": {"HSE06": -52, "DD-r²SCAN": -57, "r²SCAN": -40}, "(0 1 0)": {"HSE06": -53, "DD-r²SCAN": -57, "r²SCAN": -41}, "(1 0 0)": {"HSE06": -82, "DD-r²SCAN": -83, "r²SCAN": -69}}, "meV_per_%_of_strain_under_uniaxial_stress": {"[1 1 0]": {"HSE06": -42, "DD-r²SCAN": -48, "r²SCAN": -40}, "[1 -1 0]": {"HSE06": 7, "DD-r²SCAN": 9, "r²SCAN": 12}, "[1 0 -1]": {"HSE06": -35, "DD-r²SCAN": -41, "r²SCAN": -33}, "[1 0 1]": {"HSE06": -1, "DD-r²SCAN": 2, "r²SCAN": 5}, "[0 1 -1]": {"HSE06": -50, "DD-r²SCAN": -57, "r²SCAN": -50}, "[0 1 1]": {"HSE06": -5, "DD-r²SCAN": 0, "r²SCAN": 3}}}}], "agreement_of_the_methods": "Each of the defect's volumes and slopes has 3 methods. Of the 9 that aren't close to zero, they agree on every sign, and their range is a median 18% of the largest size.", "series_in_HSE06": {"hydrostatic_pressure": {"volume_change_%": [-1.5, 0.0, 1.5], "pressure_GPa": [2.66, 0.0, -2.47], "band_gap_eV": [2.734, 2.637, 2.543], "charge_-2": {"change_in_formation_energy_meV": [85, 0, -98], "mean_distance_from_Zr_to_its_5_nearest_O_Å": [2.082, 2.089, 2.097], "mean_distance_from_an_empty_site_of_In_to_its_neighbours_Å": [2.443, 2.475, 2.506]}}, "biaxial_strain_on_(0 0 1)_unless_another_is_named": {"strain_%": [-2.0, -1.0, 0.0, 1.0, 2.0], "stress_GPa": [-5.54, -2.7, 0.0, 2.56, 4.99], "volume_change_per_unit_strain": 1.02, "band_gap_eV": [2.72, 2.685, 2.637, 2.558, 2.467], "rise_of_the_valence_top_beyond_its_mean_slope_meV": [38, 15, 0, 13, 33], "charge_-2": {"plane": ["(0 0 1)", "(0 0 1)", null, "(1 0 0)", "(1 0 0)"], "change_in_formation_energy_meV": [-31, 7, 0, -122, -286], "mean_distance_from_Zr_to_its_5_nearest_O_Å": [2.074, 2.082, 2.089, 2.092, 2.096], "mean_distance_from_an_empty_site_of_In_to_its_neighbours_Å": [2.435, 2.455, 2.475, 2.499, 2.523]}}, "uniaxial_stress_along_[1 1 0]_unless_another_is_named": {"strain_%": [-1.0, 0.0, 1.0], "stress_GPa": [-1.81, 0.0, 1.74], "volume_change_per_unit_strain": 0.35, "band_gap_eV": [2.654, 2.637, 2.612], "rise_of_the_valence_top_beyond_its_mean_slope_meV": [5, 0, 3], "charge_-2": {"direction": ["[1 -1 0]", null, "[0 1 -1]"], "change_in_formation_energy_meV": [-23, 0, -60], "mean_distance_from_Zr_to_its_5_nearest_O_Å": [2.088, 2.089, 2.092], "mean_distance_from_an_empty_site_of_In_to_its_neighbours_Å": [2.468, 2.475, 2.482]}}}, "run_times": ["HSE06 relaxation and search for lower states of the perfect supercell, in the DFT code (160 atoms): 33 s on one H200.", "HSE06 relaxation and search for lower states, in the DFT code (159 atoms): 32 s on one H100.", "HSE06 relaxations and searches for lower states under strain of the perfect supercell, in the DFT code (160 atoms): 53 s on one H100.", "HSE06 relaxations and searches for lower states under strain of the perfect supercell, in the DFT code, 4 runs (160 atoms): 51 to 116 s each on one H200.", "HSE06 relaxations and searches for lower states under strain, in the DFT code (159 atoms): 208 s on one H100.", "DD-r²SCAN relaxation and search for lower states of the perfect supercell, in the DFT code (160 atoms): 50 s on one H100.", "DD-r²SCAN relaxation and search for lower states, in the DFT code (159 atoms): 46 s on one H100.", "r²SCAN relaxation and search for lower states of the perfect supercell, in the DFT code (160 atoms): 91 s on 16 vCPUs (AMD EPYC).", "r²SCAN relaxation and search for lower states, in the DFT code (159 atoms): 362 s on 16 vCPUs (Intel Xeon)."]}